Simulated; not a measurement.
{"series": "Ideal strengths of fluorite-type CeO2", "what_changes": "the load", "about": "These values are gathered from the members' own records, and the series may have further members that aren't given here. A pair of members is compared in the methods that have both. The methods disagree on it if two put it in opposite orders, each by more than any stated margin, and it's otherwise too close to tell if one is within that margin. Signs are counted likewise. A percentage is null where the mean size is within the margin. Agreement between methods doesn't show that they're right.", "quantities": [{"quantity": "the peak stress, in GPa", "methods_and_checks": [{"for": ["tension along [1 0 0]", "tension along [1 1 0]", "tension along [1 1 1]"], "about": "The ideal strength is the first peak of the true stress against the engineering strain, along a path that keeps the cell's periodicity and the symmetry that the load leaves. It is an upper bound for a crystal with no defects, and real ones usually fail far below it. Each functional followed its own path in VASP 6.6.1 (a patched build), but any value of HSE06's is an estimate from a single point. On the cases calculated so far, the main method missed its check against published measurements, most of them taken from abstracts or at second hand: the limit in tension should be at least the strength of the best whiskers, nanowires and sheets, and was 2.4 times that at the median of 31 axes. But it was over 10% below in 5, mostly fcc metals along [1 1 0], whose measurements are themselves doubtful. Over all, the order was right in 84% of the pairs whose measurements differ by over 30%."}, {"for": ["shear on (0 0 1) along [1 0 0]", "shear on (0 0 1) along [1 1 0]", "shear on (1 1 1) along [1 1 -2]"], "about": "The ideal strength is the first peak of the true stress against the engineering strain, along a path that keeps the cell's periodicity and the symmetry that the load leaves. It is an upper bound for a crystal with no defects, and real ones usually fail far below it. Each functional followed its own path in VASP 6.6.1 (a patched build), but any value of HSE06's is an estimate from a single point. On the cases calculated so far, the main method missed its check against published measurements, most of them taken from abstracts or at second hand: a crystal's lowest limit in shear differed from the stress at an indenter's first pop-in by 38% (1.9 GPa) at the median of 22 crystals, and was the higher in 12, and the order was right in 83% of the pairs whose measurements differ by over 30%."}], "members": [{"member": "tension along [1 0 0]", "note": "In r²SCAN the path becomes unstable at about 5.7% strain and 16.8 GPa, which is 22% of its highest stress, by a soft phonon at q = (1, 0, 0). Beyond that the crystal would leave this path. It may fail there, or turn into a less symmetric form that carries more, which wasn't followed. At the highest stress, r²SCAN has a state with moments of up to 0.9 μB that is 70.6 meV an atom lower. On the same structure its stress is about 67.1 GPa, against 77.2 without spin.", "r2SCAN": 77.2, "PBEsol": 76.4, "RPBE": 63.7, "HSE06": 88.8}, {"member": "tension along [1 1 0]", "note": "In r²SCAN the path becomes unstable at about 13.8% strain and 15.0 GPa, which is 79% of its highest stress, by a soft phonon at q = (1, 0, 0). Beyond that the crystal would leave this path. It may fail there, or turn into a less symmetric form that carries more, which wasn't followed.", "r2SCAN": 19.0, "PBEsol": 19.4, "RPBE": 12.4, "HSE06": 18.2}, {"member": "tension along [1 1 1]", "r2SCAN": 11.5, "PBEsol": 11.9, "RPBE": 6.84, "HSE06": 10.7}, {"member": "shear on (0 0 1) along [1 0 0]", "note": "In r²SCAN the path becomes unstable at about 24.5% strain and 12.9 GPa, which is 76% of its highest stress, by a soft phonon at q = (0, 0, 1). Beyond that the crystal would leave this path. It may fail there, or turn into a less symmetric form that carries more, which wasn't followed.", "r2SCAN": 16.9, "PBEsol": 17.3, "RPBE": 11.0, "HSE06": 16.7}, {"member": "shear on (0 0 1) along [1 1 0]", "note": "In r²SCAN the path becomes unstable at about 20.6% strain and 9.38 GPa, which is 87% of its highest stress, by a soft phonon at q = (0, 0, 1). Beyond that the crystal would leave this path. It may fail there, or turn into a less symmetric form that carries more, which wasn't followed.", "r2SCAN": 10.8, "PBEsol": 11.1, "RPBE": 6.6, "HSE06": 10.3}, {"member": "shear on (1 1 1) along [1 1 -2]", "note": "In r²SCAN the path becomes unstable at about 17.6% strain and 12.7 GPa, which is 77% of its highest stress, by a soft phonon at q = (1, 0, 0). Beyond that the crystal would leave this path. It may fail there, or turn into a less symmetric form that carries more, which wasn't followed.", "r2SCAN": 16.5, "PBEsol": 16.8, "RPBE": 9.96, "HSE06": 16.4}], "agreement": {"margin": 0.2, "all methods": {"on_each_member's_sign": {"agree": 6, "disagree": 0}, "on_each_pair's_order": {"agree": 15, "disagree": 0}}, "PBEsol against r2SCAN": {"on_each_member's_sign": {"agree": 6, "disagree": 0}, "on_each_pair's_order": {"agree": 15, "disagree": 0}, "mean_difference": 0.167, "mean_absolute_difference_as_percent_of_the_mean_size": 1.7, "mean_absolute_difference_in_changes_between_members_as_percent_of_their_mean_size": 1.8}, "RPBE against r2SCAN": {"on_each_member's_sign": {"agree": 6, "disagree": 0}, "on_each_pair's_order": {"agree": 15, "disagree": 0}, "mean_difference": -6.9, "mean_absolute_difference_as_percent_of_the_mean_size": 27.3, "mean_absolute_difference_in_changes_between_members_as_percent_of_their_mean_size": 14.9}, "HSE06 against r2SCAN": {"on_each_member's_sign": {"agree": 6, "disagree": 0}, "on_each_pair's_order": {"agree": 15, "disagree": 0}, "mean_difference": 1.53, "mean_absolute_difference_as_percent_of_the_mean_size": 9.2, "mean_absolute_difference_in_changes_between_members_as_percent_of_their_mean_size": 18.1}}}, {"quantity": "the strain at the peak, in per cent", "methods_and_checks": [{"for": ["tension along [1 0 0]", "tension along [1 1 0]", "tension along [1 1 1]"], "about": "The ideal strength is the first peak of the true stress against the engineering strain, along a path that keeps the cell's periodicity and the symmetry that the load leaves. It is an upper bound for a crystal with no defects, and real ones usually fail far below it. Each functional followed its own path in VASP 6.6.1 (a patched build), but any value of HSE06's is an estimate from a single point. On the cases calculated so far, the main method missed its check against published measurements, most of them taken from abstracts or at second hand: the limit in tension should be at least the strength of the best whiskers, nanowires and sheets, and was 2.4 times that at the median of 31 axes. But it was over 10% below in 5, mostly fcc metals along [1 1 0], whose measurements are themselves doubtful. Over all, the order was right in 84% of the pairs whose measurements differ by over 30%."}, {"for": ["shear on (0 0 1) along [1 0 0]", "shear on (0 0 1) along [1 1 0]", "shear on (1 1 1) along [1 1 -2]"], "about": "The ideal strength is the first peak of the true stress against the engineering strain, along a path that keeps the cell's periodicity and the symmetry that the load leaves. It is an upper bound for a crystal with no defects, and real ones usually fail far below it. Each functional followed its own path in VASP 6.6.1 (a patched build), but any value of HSE06's is an estimate from a single point. On the cases calculated so far, the main method missed its check against published measurements, most of them taken from abstracts or at second hand: a crystal's lowest limit in shear differed from the stress at an indenter's first pop-in by 38% (1.9 GPa) at the median of 22 crystals, and was the higher in 12, and the order was right in 83% of the pairs whose measurements differ by over 30%."}], "members": [{"member": "tension along [1 0 0]", "note": "In r²SCAN the path becomes unstable at about 5.7% strain and 16.8 GPa, which is 22% of its highest stress, by a soft phonon at q = (1, 0, 0). Beyond that the crystal would leave this path. It may fail there, or turn into a less symmetric form that carries more, which wasn't followed. At the highest stress, r²SCAN has a state with moments of up to 0.9 μB that is 70.6 meV an atom lower. On the same structure its stress is about 67.1 GPa, against 77.2 without spin.", "r2SCAN": 47.5, "PBEsol": 47.5, "RPBE": 45.0}, {"member": "tension along [1 1 0]", "note": "In r²SCAN the path becomes unstable at about 13.8% strain and 15.0 GPa, which is 79% of its highest stress, by a soft phonon at q = (1, 0, 0). Beyond that the crystal would leave this path. It may fail there, or turn into a less symmetric form that carries more, which wasn't followed.", "r2SCAN": 27.5, "PBEsol": 27.5, "RPBE": 25.0}, {"member": "tension along [1 1 1]", "r2SCAN": 15.0, "PBEsol": 15.0, "RPBE": 12.5}, {"member": "shear on (0 0 1) along [1 0 0]", "note": "In r²SCAN the path becomes unstable at about 24.5% strain and 12.9 GPa, which is 76% of its highest stress, by a soft phonon at q = (0, 0, 1). Beyond that the crystal would leave this path. It may fail there, or turn into a less symmetric form that carries more, which wasn't followed.", "r2SCAN": 42.0, "PBEsol": 42.0, "RPBE": 38.5}, {"member": "shear on (0 0 1) along [1 1 0]", "note": "In r²SCAN the path becomes unstable at about 20.6% strain and 9.38 GPa, which is 87% of its highest stress, by a soft phonon at q = (0, 0, 1). Beyond that the crystal would leave this path. It may fail there, or turn into a less symmetric form that carries more, which wasn't followed.", "r2SCAN": 29.8, "PBEsol": 28.0, "RPBE": 24.5}, {"member": "shear on (1 1 1) along [1 1 -2]", "note": "In r²SCAN the path becomes unstable at about 17.6% strain and 12.7 GPa, which is 77% of its highest stress, by a soft phonon at q = (1, 0, 0). Beyond that the crystal would leave this path. It may fail there, or turn into a less symmetric form that carries more, which wasn't followed.", "r2SCAN": 28.0, "PBEsol": 28.0, "RPBE": 21.0}], "agreement": {"margin": 2.0, "all methods": {"on_each_member's_sign": {"agree": 6, "disagree": 0}, "on_each_pair's_order": {"agree": 12, "disagree": 0, "too_close_to_tell": 3}}, "PBEsol against r2SCAN": {"on_each_member's_sign": {"agree": 6, "disagree": 0}, "on_each_pair's_order": {"agree": 12, "disagree": 0, "too_close_to_tell": 3}, "mean_difference": -0.3, "mean_absolute_difference_as_percent_of_the_mean_size": 0.9, "mean_absolute_difference_in_changes_between_members_as_percent_of_their_mean_size": 4.3}, "RPBE against r2SCAN": {"on_each_member's_sign": {"agree": 6, "disagree": 0}, "on_each_pair's_order": {"agree": 12, "disagree": 0, "too_close_to_tell": 3}, "mean_difference": -3.88, "mean_absolute_difference_as_percent_of_the_mean_size": 12.3, "mean_absolute_difference_in_changes_between_members_as_percent_of_their_mean_size": 15.4}}}]}